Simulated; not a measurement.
{"formula": "AuZnAl4", "space_group": "P4/mmm", "property": "plasma frequency and Fermi velocity", "method": {"name": "r²SCAN", "program": "The DFT code and BoltzTraP2 26.3.1", "known_error": "In our tests on 28 metals, its plasma frequencies missed the measured ones by 13% in the median and were mostly too high, most of all in the magnets Fe and FeSn, at 1.7 and 2.6 times the measured."}, "notes": ["BoltzTraP2 interpolated the bands from 189 irreducible k-points. The sums over the Fermi surface are at 300 K, without spin–orbit coupling. The plasma frequency is Drude's, unscreened. All electrons are taken to have one mean free path λ, which isn't calculated. Correlations that make electrons heavier are left out."], "values": {"plasma_frequency_eV": 5.81, "rms_fermi_velocity_1e5_m_per_s": 10.3, "resistivity_times_mean_free_path_1e-16_ohm_m2": 16.1, "lowest_plasma_frequency_eV": 5.03, "highest_plasma_frequency_eV": 6.16, "resistivity_times_mean_free_path_along_best_axis_1e-16_ohm_m2": 14.1, "resistivity_times_mean_free_path_along_worst_axis_1e-16_ohm_m2": 22.7}, "structure": {"cell": {"a": 4.222, "c": 5.94}, "sites": [["Au", "1a", 0, 0, 0], ["Zn", "1d", 0.5, 0.5, 0.5], ["Al", "4i", 0, 0.5, 0.2529]], "relaxed_in": "r²SCAN", "starting_structure": "a guess, made by putting other elements into another crystal's structure, and relaxing or resizing it with learned potentials"}, "ground_state": {"method": "r²SCAN", "program": "dft", "energy_above_hull_meV_per_atom": 3, "magnetic_order": "none"}, "notes_on_the_results": {"notes": ["The plasma frequency is 6.16 eV in the ab plane and 5.03 along c, with a root mean square of 5.81. On their own k-mesh, these sums have 0.22 states per eV and atom at the Fermi level.", "The resistivity times λ is 14.1 × 10⁻¹⁶ Ω m² in the ab plane and 22.7 along c, with a harmonic mean of 16.1."]}, "run_times": {"this_property": ["r²SCAN single point with band energies, 3 runs (6 atoms, 400 k-points): from 9 s (bands at 84 k-points) to 13 s (bands at 320 k-points) on 4 vCPUs (AMD EPYC), summing to 31 s.", "BoltzTraP2, band interpolation and Boltzmann transport, 2 runs (6 atoms): 9 s (5 bands, 189 irreducible k-points) and 10 s (6 bands, 84 irreducible k-points) on 4 vCPUs (AMD EPYC).", "Together these used 3.3 vCPU-minutes."]}}